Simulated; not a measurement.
{"property": "segregation of a dopant, solute or vacancy to a planar fault", "host": "Rh", "host_structure": "fcc", "fault": "coherent twin boundary on (1 1 1)", "guest": "interstitial F", "series": ["Interstitials at the coherent twin boundary on (1 1 1) in fcc Rh"], "definition": "A segregation energy is that of the cell with the guest at a site, less that with it at the reference, 6.0 Å from the fault's middle. A negative one means that the fault binds the guest.", "method": "r²SCAN, with plane waves and PAW, in a fixed periodic cell of 192 sites, in which the faults lie 18 Å apart and the guest 9.3 Å from its images. The learned potential PET-MAD, which knows no charge, relaxed 11 starts, in the empty spheres near the fault and far from it. r²SCAN relaxed every atom from 6 starts, among them the potential's lowest forms, keeping each start's symmetry. The plane waves faded out smoothly about a cutoff of 570 eV, with Gaussian smearing of 0.2 eV, and energies are taken to zero width. It was relaxed on 4×4×1 k-points, and its energy is on 7×7×2. The DFT code's search for lower electronic states ran on each final structure, on the coarser mesh, and included magnetic ones. PBEsol and RPBE repeated the main sites as single points on r²SCAN's structures, at 510 and 510 eV. The structures were scaled by 0.995 for PBEsol and 1.014 for RPBE, which brings the pure host to that functional's own volume. There is no spin–orbit coupling, and no vibration or temperature. Neighbours are listed out to 3.28 Å, or to 1.22 times the nearest one's distance if that is more.", "known_errors": "These segregation energies haven't been checked against measurements. Wider or longer cells, or denser k-meshes, moved the energies of ten substitutional solutes in nonmagnetic elemental metals by 0.005 eV (5%) on average, and at most by 0.02. Larger cells weren't tried in compounds. A search with three times the starts and no symmetry changed one of 13 cases drawn at random, none of them an interstitial, by over 0.01 eV. That was Ni in TiN, by 0.06, which can leave its site in several directions. A metal's expansion is an estimate, corrected by the finer mesh's stress and a guessed stiffness, and can differ by 0.05 Å from its relaxed structure's.", "segregation_energy_on_the_lowest_site_found_in_the_fault's_own_layers_eV": {"r2SCAN": -0.028, "PBEsol": -0.021, "RPBE": -0.021}, "agreement": "The methods agree on the sign. They span 0.007, or 30% of their mean size.", "sites": [{"height_ang": -0.64, "segregation_energy_eV": {"r2SCAN": 0.405}, "r2SCAN": {"neighbours_ang": "3 Rh at 2.010, 3 Rh at 2.370, 3 Rh at 3.133, 3 Rh at 3.254", "bader_charge_e": -0.69, "segregation_on_the_coarser_mesh_eV": 0.43}}, {"height_ang": -1.63, "segregation_energy_eV": {"r2SCAN": -0.028, "PBEsol": -0.021, "RPBE": -0.021}, "r2SCAN": {"neighbours_ang": "4 Rh at 1.995, 3 Rh at 3.131, 6 Rh at 3.142, 3 Rh at 3.183", "bader_charge_e": -0.66, "segregation_on_the_coarser_mesh_eV": -0.022}}, {"height_ang": -2.76, "segregation_energy_eV": {"r2SCAN": 0.052}, "r2SCAN": {"neighbours_ang": "4 Rh at 1.995, 3 Rh at 3.132, 6 Rh at 3.145, 3 Rh at 3.187", "bader_charge_e": -0.66, "segregation_on_the_coarser_mesh_eV": 0.057}}, {"height_ang": -4.95, "segregation_energy_eV": {"r2SCAN": 0.027}, "r2SCAN": {"neighbours_ang": "4 Rh at 1.993, 3 Rh at 3.134, 6 Rh at 3.146, 3 Rh at 3.174", "bader_charge_e": -0.65, "segregation_on_the_coarser_mesh_eV": 0.03}}, {"height_ang": -6.02, "role": "the reference", "stands_at_eV": 0.0, "r2SCAN": {"neighbours_ang": "3 Rh at 1.992, 1 Rh at 1.997, 3 Rh at 3.133, 6 Rh at 3.148, 3 Rh at 3.180", "bader_charge_e": -0.66}}, {"height_ang": -7.68, "segregation_energy_eV": {"r2SCAN": 1.046}, "r2SCAN": {"neighbours_ang": "3 Rh at 2.153, 3 Rh at 2.158, 6 Rh at 3.266", "bader_charge_e": -0.7, "segregation_on_the_coarser_mesh_eV": 1.044}}], "relaxation_volume_at_the_reference_from_the_cell's_pressure_r2SCAN_ang3": 14.8, "clean_fault_r2SCAN": {"energy_mJ_per_m2": 118, "expansion_along_the_normal_ang": 0.0, "volume_for_each_site_ang3": 13.73}, "perfect_crystal_r2SCAN": {"space_group": "Fm-3m (225)", "unstrained_cell_to_which_the_indices_refer": {"a_ang": 3.801, "b_ang": 3.801, "c_ang": 3.801, "alpha": 90.0, "beta": 90.0, "gamma": 90.0}, "bulk_modulus_at_fixed_shape_and_sites_GPa": 281}, "structures_r2SCAN": {"about": "The atoms are those nearest the guest, in Å from it, with z along the fault's normal.", "cell_ang": [[8.063, -4.655, 0.0], [0.0, 9.311, 0.0], [0.0, 0.0, 35.118]], "at_a_height_of_-1.63_ang": ["F 0.000 0.000 0.000", "Rh -1.621 -0.936 -0.686", "Rh 0.000 1.872 -0.686", "Rh 1.621 -0.936 -0.686", "Rh 0.000 0.000 1.998", "Rh 2.664 1.538 -0.582", "Rh 0.000 -3.077 -0.582", "Rh -2.664 1.538 -0.582", "Rh 1.332 2.323 1.643", "Rh 2.678 -0.008 1.643", "Rh -1.346 -2.315 1.643", "Rh 1.346 -2.315 1.643", "Rh -2.678 -0.008 1.643", "Rh -1.332 2.323 1.643", "Rh 1.339 0.773 -2.782", "Rh 0.000 -1.546 -2.782", "Rh -1.339 0.773 -2.782", "Rh -1.365 3.951 -0.591", "Rh 2.739 -3.158 -0.591", "Rh -1.380 -0.797 3.934", "Rh 0.000 1.594 3.934", "Rh 1.380 -0.797 3.934", "Rh -2.736 -1.579 -2.846", "Rh 2.736 -1.579 -2.846", "Rh 0.000 3.159 -2.846", "Rh 4.020 2.321 1.638", "Rh 0.000 -4.642 1.638", "Rh -4.020 2.321 1.638", "Rh 2.685 1.550 3.849", "Rh 0.000 -3.100 3.849"], "at_the_reference": ["F 0.000 0.000 0.000", "Rh -1.621 -0.936 -0.683", "Rh 0.000 1.872 -0.683", "Rh 1.621 -0.936 -0.683", "Rh 0.000 0.000 1.997", "Rh 2.668 1.540 -0.570", "Rh 0.000 -3.081 -0.570", "Rh -2.668 1.540 -0.570", "Rh 1.337 2.325 1.648", "Rh 2.682 -0.005 1.648", "Rh -1.345 -2.320 1.648", "Rh 1.345 -2.320 1.648", "Rh -2.682 -0.005 1.648", "Rh -1.337 2.325 1.648", "Rh -1.340 0.773 -2.779", "Rh 0.000 -1.547 -2.779", "Rh 1.340 0.773 -2.779", "Rh -1.366 3.948 -0.578", "Rh 2.736 -3.157 -0.578", "Rh -1.381 0.797 3.928", "Rh 0.000 -1.594 3.928", "Rh 1.381 0.797 3.928", "Rh -2.734 -1.579 -2.845", "Rh 2.734 -1.579 -2.845", "Rh 0.000 3.157 -2.845", "Rh 4.022 2.322 1.642", "Rh 0.000 -4.645 1.642", "Rh -4.022 2.322 1.642", "Rh -2.691 -1.554 3.837", "Rh 2.691 -1.554 3.837"]}, "run_times": ["r²SCAN relaxation of the perfect crystal, in the DFT code (1 atoms): 13 s on 8 vCPUs (AMD EPYC).", "r²SCAN relaxation of a fault, with single points of it and of the perfect crystal, in the DFT code (16 atoms): 461 s on 16 vCPUs (AMD EPYC).", "a search of a guest's sites and forms on the learned potential PET-MAD (192 atoms): 49 s on 16 vCPUs (AMD EPYC).", "r²SCAN runs of the wide cell without a guest, in the DFT code, 2 runs (192 atoms): 661 to 958 s each on 16 vCPUs (AMD EPYC, Intel Xeon).", "r²SCAN relaxation and single point of a guest at one site, in the DFT code, 6 runs (193 atoms): 2,371 to 6,704 s each on 32 vCPUs (AMD EPYC, AMD EPYC 9755, Intel Xeon).", "PBEsol search for the perfect crystal's volume, in the DFT code (1 atoms): 7 s on 8 vCPUs (AMD EPYC).", "PBEsol single points on r²SCAN's structures, in the DFT code, 2 runs (193 atoms): 2,619 to 3,597 s each on 32 vCPUs (AMD EPYC 9755).", "RPBE search for the perfect crystal's volume, in the DFT code (1 atoms): 8 s on 8 vCPUs (AMD EPYC).", "RPBE single points on r²SCAN's structures, in the DFT code, 2 runs (193 atoms): 1,520 to 1,916 s each on 32 vCPUs (Intel Xeon)."]}